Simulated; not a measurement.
{"subject": "Diffusion of Bi along the Σ5 (310)[001] symmetric tilt boundary of Cu (fcc)", "series": ["Solutes and the host's own atoms diffusing along the Σ5 (310)[001] symmetric tilt boundary of Cu (fcc), in which the moving element changes", "Diffusion of Bi along grain boundaries of Cu (fcc), in which the boundary changes", "Diffusion of Bi along the Σ5 (310)[001] symmetric tilt boundary of metals, in which the host changes"], "method": "Plane-wave PAW r²SCAN, at a cutoff of 450 eV, with no spin–orbit coupling, zero-point energy, tunnelling or entropy. The periodic cell has 480 sites and one defect, 14.3 Å from its images. Its size is fixed, as are the atoms at its second boundary, 11.6 Å away. The perfect crystal's cell has 108 sites, and meshes that are about as dense. A learned potential proposed the defect's forms and the hops between them, some of several atoms at once, within about 4.5 Å of the boundary. An optimiser of ours then relaxed on r²SCAN's forces the forms that might be lowest, and the forms and saddles of the lowest routes, aiming at 0.03 eV/Å, on 2 k-points and with a Gaussian smearing of 0.25 eV. Those runs had no spin. It passed by those of the host's hops that the potential, corrected by the case's DFT results, put about 0.3 eV or more under their route's top. Hops in which atoms pass from site to site in a ring round the cell were left out. Each relaxed hop was traced from end to end, in steps that move no atom by more than about 1 Å, so a short one may have no points but its ends and its top. No frequencies were calculated. Each energy is a single point on 11 k-points, with a search for lower electronic states, extrapolated from a smearing of 0.15 eV. There the program solves a few k-points and interpolates to the rest, and the search's trials take a coarser mesh. The other methods are such single points on r²SCAN's deciding structures, on 11 k-points, scaled to their own volume of Cu: PBEsol (360 eV, lengths × 0.9964) and RPBE (360 eV, lengths × 1.0269). Lengths, charges and moments are r²SCAN's. A route is a chain of hops that carries Bi on without end, at least partly along the named direction, and its migration barrier is its highest point over that defect's lowest form. A guest and its vacancy or extra atom travel together, within about half the cell's width, so routes on which they part are left out. Each activation energy counts from the lowest state in its own cell, so where the boundary binds the mover it can have a higher one than the crystal and still carry more. An activation energy adds the cost of forming that defect from the lowest state of Bi in the same cell, with the host's atoms taken from or given to the perfect crystal.", "known_errors": "In random cases without a gap, a second search, twice as hard and on another potential, changed the easiest direction's value by 0.03 eV on average (2% of the mean value), and by over 0.1 eV in 4 of 32, and the other direction's by 0.02 eV on average (1% of the mean value), and by over 0.1 eV in 3 of 32. In tests, mostly of metals' grain boundaries, a new search in a cell of about twice the area changed the easiest direction's value by 0.15 eV on average (8% of the mean value), and by over 0.1 eV in 7 of 12, and the other direction's by 0.13 eV on average (6% of the mean value), and by over 0.1 eV in 3 of 11. One ordered boundary or interface at 0 K isn't a real one, which is more disordered and has many routes.", "lab_check": "This sort missed its lab check, of activation energies in metals. Differences between guests in one metal were off by 0.41 eV, or 148% of their measured size. Differences between metals' self-diffusion were off by 0.50 eV, or 54% of their measured size. Most guests' measurements are of the triple product, which includes segregation, and were compared with the route's top over the guest in the perfect crystal. The median of three of our higher-energy boundaries stood for a polycrystal. Each was taken in its easiest direction, though a real polycrystal needs the harder ones too.", "clean_boundary": {"method": "r²SCAN", "crystal": "fcc", "sigma": 5, "disorientation_deg": 36.87, "energy_J_m2": 0.972, "excess_volume_A": 0.33, "work_of_separation_J_m2": 2.82, "roomiest_hole_radius_A": 2.03, "roomiest_hole_radius_in_the_bulk_A": 1.79, "repeat_in_coincidence_cells": 1, "found_by": "A search of 1,189 trials on interatomic potentials, ranked by the learned PET-MAD, varied the grains' slide, the boundary's number of atoms and its repeat, at the crystal's composition. r²SCAN relaxed the lowest candidates, and this is the lowest of those that ended soundly, or the simplest that ties with it."}, "doubts": ["Some of these results are doubtful; see the notes after them."], "in_the_perfect_crystal": [{"defect": "Bi on a site", "searched": {"PET-MAD": {"starts": 5, "forms": 1}, "r²SCAN": {"forms": 1}}, "forms": [{"form": "A", "Bi": {"neighbours_A": {"Cu": [2.66, 2.66, 2.66, 2.67, 2.67, 2.67, 2.67, 2.67, 2.67, 2.67, 2.67, 2.67]}, "next_atom_beyond_those_A": 3.59, "Voronoi_volume_A3": 13.4, "from_the_nearest_Cu_site_A": 0.0, "Bader_charge_e": 0.14}, "over_the_lowest_form_eV": {"r²SCAN": 0.0}}], "lowest_form_over_the_lowest_state_of_Bi_here_eV": {"r²SCAN": 0.0, "PBEsol": 0.0, "RPBE": 0.0}}, {"defect": "Bi in place of Cu, with one Cu vacancy", "searched": {"PET-MAD": {"starts": 20, "forms": 5, "paths": 9}, "r²SCAN": {"forms": 2, "paths": 2, "further_tops_looked_at": 1}}, "forms": [{"form": "A", "Bi": {"neighbours_A": {"Cu": [2.59, 2.59, 2.59, 2.59, 2.67, 2.67, 2.77, 2.77, 2.78, 2.78, 2.85]}, "next_atom_beyond_those_A": 3.34, "Voronoi_volume_A3": 15.1, "from_the_nearest_Cu_site_A": 0.32, "Bader_charge_e": 0.17}, "emptiest_Cu_site_before_it_was_emptied": {"neighbours_A": {"Cu": [2.53, 2.53, 2.53, 2.53, 2.53, 2.53, 2.53, 2.53, 2.53, 2.53, 2.53, 2.53]}, "next_atom_beyond_those_A": 3.58, "Voronoi_volume_A3": 11.4}, "nearest_atom_to_that_site_now_A": 2.21, "Bi_to_that_A": 2.21, "over_the_lowest_form_eV": {"r²SCAN": 0.0}}, {"form": "B", "Bi": {"neighbours_A": {"Cu": [2.65, 2.66, 2.66, 2.66, 2.66, 2.67, 2.67, 2.68, 2.68, 2.68, 2.68, 2.68]}, "next_atom_beyond_those_A": 3.57, "Voronoi_volume_A3": 13.4, "from_the_nearest_Cu_site_A": 0.03, "Bader_charge_e": 0.15}, "emptiest_Cu_site_before_it_was_emptied": {"neighbours_A": {"Cu": [2.53, 2.53, 2.53, 2.53, 2.53, 2.53, 2.53, 2.53, 2.53, 2.53, 2.53, 2.53]}, "next_atom_beyond_those_A": 3.58, "Voronoi_volume_A3": 11.4}, "nearest_atom_to_that_site_now_A": 2.39, "Bi_to_that_A": 4.35, "over_the_lowest_form_eV": {"r²SCAN": 0.59}}], "lowest_form_over_the_lowest_state_of_Bi_here_eV": {"r²SCAN": 0.55, "PBEsol": 0.64, "RPBE": 0.49}, "main_hops": [{"hop": 1, "between_forms": ["A", "A"], "atoms_that_move_A": [["Bi", 1.89]], "Bi_at_the_top": {"neighbours_A": {"Cu": [2.51, 2.51, 2.51, 2.51, 2.84, 2.84, 2.84, 2.85]}, "next_atom_beyond_those_A": 3.33, "Voronoi_volume_A3": 16.3, "Bader_charge_e": 0.26}, "top_over_its_two_ends_eV": {"r²SCAN": [0.31, 0.31]}, "top_over_the_lowest_form_eV": {"r²SCAN": 0.31}}, {"hop": 2, "between_forms": ["A", "B"], "atoms_that_move_A": [["Cu", 2.38]], "Cu_at_the_top": {"neighbours_A": {"Cu": [2.33, 2.34, 2.35, 2.37]}, "next_atom_beyond_those_A": 2.69, "Voronoi_volume_A3": 14.6, "Bader_charge_e": 0.06}, "top_over_its_two_ends_eV": {"r²SCAN": [0.91, 0.33]}, "top_over_the_lowest_form_eV": {"r²SCAN": 0.91}}], "lowest_route_in_any_direction": {"hops_in_a_repeat": 7, "repeat_A": 2.53, "highest_hop": 2, "migration_barrier_eV": {"r²SCAN": 0.91, "PBEsol": 0.92, "RPBE": 0.78}}}, {"defect": "Bi as an interstitial, or on a site beside an interstitial Cu atom", "not_calculated": "The learned potential put this defect's forms, and any routes that it found, over 1 eV above another's."}], "at_the_boundary": [{"defect": "Bi on a site", "searched": {"PET-MAD": {"starts": 25, "forms": 9}, "r²SCAN": {"forms": 1}}, "forms": [{"form": "A", "Bi": {"height_A": 0.0, "neighbours_A": {"Cu": [2.74, 2.75, 2.75, 2.75, 2.76, 2.76, 2.92, 2.92, 2.94, 2.94, 2.94, 2.94, 2.96, 2.96]}, "next_atom_beyond_those_A": 3.59, "Voronoi_volume_A3": 16.0, "from_the_nearest_Cu_site_A": 0.09, "Bader_charge_e": 0.26}, "over_the_lowest_form_eV": {"r²SCAN": 0.0}}], "lowest_form_over_the_lowest_state_of_Bi_here_eV": {"r²SCAN": 0.08, "PBEsol": 0.07, "RPBE": 0.08}}, {"defect": "Bi in place of Cu, with one Cu vacancy", "searched": {"PET-MAD": {"starts": 208, "forms": 140, "paths": 168}, "r²SCAN": {"forms": 16, "paths": 9, "further_tops_looked_at": 7}}, "forms": [{"form": "A", "Bi": {"height_A": 0.0, "neighbours_A": {"Cu": [2.72, 2.72, 2.77, 2.92, 2.93, 2.93, 2.93, 3.05, 3.05, 3.21, 3.21, 3.21, 3.21]}, "next_atom_beyond_those_A": 3.41, "Voronoi_volume_A3": 18.0, "from_the_nearest_Cu_site_A": 1.15, "Bader_charge_e": 0.22}, "emptiest_Cu_site_before_it_was_emptied": {"height_A": 1.15, "neighbours_A": {"Cu": [2.29, 2.42, 2.44, 2.44, 2.44, 2.51, 2.52, 2.52, 2.65, 2.65]}, "next_atom_beyond_those_A": 3.43, "Voronoi_volume_A3": 11.9}, "nearest_atom_to_that_site_now_A": 1.15, "Bi_to_that_A": 1.15, "over_the_lowest_form_eV": {"r²SCAN": 0.0}}, {"form": "B", "Bi": {"height_A": 0.09, "neighbours_A": {"Cu": [2.66, 2.73, 2.76, 2.78, 2.8, 2.82, 2.82, 2.92, 2.94, 2.96, 3.0, 3.05, 3.06]}, "next_atom_beyond_those_A": 3.45, "Voronoi_volume_A3": 16.7, "from_the_nearest_Cu_site_A": 0.23, "Bader_charge_e": 0.22}, "emptiest_Cu_site_before_it_was_emptied": {"height_A": 1.15, "neighbours_A": {"Cu": [2.29, 2.42, 2.44, 2.44, 2.44, 2.51, 2.52, 2.52, 2.65, 2.65]}, "next_atom_beyond_those_A": 3.43, "Voronoi_volume_A3": 11.9}, "nearest_atom_to_that_site_now_A": 2.12, "Bi_to_that_A": 2.44, "over_the_lowest_form_eV": {"r²SCAN": 0.52}}, {"form": "C", "Bi": {"height_A": 1.0, "neighbours_A": {"Cu": [2.6, 2.63, 2.67, 2.69, 2.74, 2.75, 2.76, 2.9, 3.03, 3.11, 3.26]}, "next_atom_beyond_those_A": 3.33, "Voronoi_volume_A3": 16.6, "from_the_nearest_Cu_site_A": 0.98, "Bader_charge_e": 0.19}, "emptiest_Cu_site_before_it_was_emptied": {"height_A": 1.15, "neighbours_A": {"Cu": [2.29, 2.42, 2.44, 2.44, 2.44, 2.51, 2.52, 2.52, 2.65, 2.65]}, "next_atom_beyond_those_A": 3.43, "Voronoi_volume_A3": 11.9}, "nearest_atom_to_that_site_now_A": 1.69, "Bi_to_that_A": 1.69, "host_atoms_well_off_their_sites": 1, "over_the_lowest_form_eV": {"r²SCAN": 0.95}}, {"form": "D", "Bi": {"height_A": 1.01, "neighbours_A": {"Cu": [2.45, 2.6, 2.61, 2.65, 2.7, 2.74, 2.74, 2.75, 2.8, 2.83]}, "next_atom_beyond_those_A": 3.47, "Voronoi_volume_A3": 15.1, "from_the_nearest_Cu_site_A": 0.18, "Bader_charge_e": 0.09}, "emptiest_Cu_site_before_it_was_emptied": {"height_A": 1.15, "neighbours_A": {"Cu": [2.29, 2.42, 2.44, 2.44, 2.44, 2.51, 2.52, 2.52, 2.65, 2.65]}, "next_atom_beyond_those_A": 3.43, "Voronoi_volume_A3": 11.9}, "nearest_atom_to_that_site_now_A": 1.99, "Bi_to_that_A": 3.56, "over_the_lowest_form_eV": {"r²SCAN": 1.5}}, {"form": "E", "Bi": {"height_A": 1.0, "neighbours_A": {"Cu": [2.45, 2.6, 2.63, 2.63, 2.71, 2.74, 2.75, 2.76, 2.8, 2.81]}, "next_atom_beyond_those_A": 3.43, "Voronoi_volume_A3": 15.0, "from_the_nearest_Cu_site_A": 0.2, "Bader_charge_e": 0.12}, "emptiest_Cu_site_before_it_was_emptied": {"height_A": 1.15, "neighbours_A": {"Cu": [2.29, 2.42, 2.44, 2.44, 2.44, 2.51, 2.52, 2.52, 2.65, 2.65]}, "next_atom_beyond_those_A": 3.43, "Voronoi_volume_A3": 11.9}, "nearest_atom_to_that_site_now_A": 1.96, "Bi_to_that_A": 4.21, "over_the_lowest_form_eV": {"r²SCAN": 1.54}}], "lowest_form_over_the_lowest_state_of_Bi_here_eV": {"r²SCAN": 0.0, "PBEsol": 0.0, "RPBE": 0.0}, "main_hops": [{"hop": 1, "between_forms": ["one that isn't listed", "D"], "atoms_that_move_A": [["Cu", 2.33], ["Bi", 0.89]], "Bi_at_the_top": {"height_A": 1.1, "neighbours_A": {"Cu": [2.47, 2.58, 2.61, 2.65, 2.65, 2.73, 2.76, 2.78, 2.8, 2.93]}, "next_atom_beyond_those_A": 3.43, "Voronoi_volume_A3": 15.1, "Bader_charge_e": 0.1}, "top_over_the_lowest_form_eV": {"r²SCAN": 1.78}}, {"hop": 2, "between_forms": ["D", "C"], "atoms_that_move_A": [["Cu", 2.75], ["Bi", 1.75]], "Bi_at_the_top": {"height_A": 1.07, "neighbours_A": {"Cu": [2.46, 2.61, 2.63, 2.65, 2.66, 2.69, 2.72, 2.75, 2.81, 2.89]}, "next_atom_beyond_those_A": 3.53, "Voronoi_volume_A3": 14.9, "Bader_charge_e": 0.08}, "top_over_its_two_ends_eV": {"r²SCAN": [0.34, 0.89]}, "top_over_the_lowest_form_eV": {"r²SCAN": 1.84}}, {"hop": 3, "between_forms": ["B", "E"], "atoms_that_move_A": [["Cu", 2.69], ["Bi", 2.33]], "Bi_at_the_top": {"height_A": 0.95, "neighbours_A": {"Cu": [2.45, 2.56, 2.6, 2.72, 2.75, 2.79, 2.8, 2.81, 2.89, 2.99, 3.23]}, "next_atom_beyond_those_A": 3.6, "Voronoi_volume_A3": 15.9, "Bader_charge_e": 0.15}, "top_over_its_two_ends_eV": {"r²SCAN": [1.52, 0.5]}, "top_over_the_lowest_form_eV": {"r²SCAN": 2.04}}], "lowest_route_along_[001]": {"hops_in_a_repeat": 10, "repeat_A": {"[001]": 3.58, "[1-30]": 0.0}, "highest_hop": 2, "migration_barrier_eV": {"r²SCAN": 1.84, "PBEsol": 1.98, "RPBE": 1.64}}, "lowest_route_along_[1-30]": {"hops_in_a_repeat": 10, "repeat_A": {"[001]": 0.0, "[1-30]": 5.65}, "highest_hop": 3, "migration_barrier_eV": {"r²SCAN": 2.04, "PBEsol": 2.21, "RPBE": 1.83}}}, {"defect": "Bi as an interstitial, or on a site beside an interstitial Cu atom", "searched": {"PET-MAD": {"starts": 133, "forms": 70, "paths": 268}, "r²SCAN": {"forms": 13, "paths": 9, "further_tops_looked_at": 10}}, "forms": [{"form": "A", "Bi": {"height_A": 0.0, "neighbours_A": {"Cu": [2.74, 2.74, 2.74, 2.74, 2.76, 2.76, 2.92, 2.92, 2.96, 2.96, 2.97, 2.97, 2.97, 2.98]}, "next_atom_beyond_those_A": 3.55, "Voronoi_volume_A3": 16.1, "from_the_nearest_Cu_site_A": 0.12, "Bader_charge_e": 0.26}, "Cu_atom_farthest_off_a_site": {"height_A": 0.0, "neighbours_A": {"Cu": [2.3, 2.31, 2.31, 2.36, 2.36, 2.36, 2.36, 2.54, 2.55, 2.75, 2.76]}, "next_atom_beyond_those_A": 3.82, "Voronoi_volume_A3": 10.4, "from_the_nearest_Cu_site_A": 1.95}, "Bi_to_that_A": 3.82, "host_atoms_well_off_their_sites": 1, "over_the_lowest_form_eV": {"r²SCAN": 0.0}}, {"form": "B", "Bi": {"height_A": 0.0, "neighbours_A": {"Cu": [2.74, 2.74, 2.74, 2.74, 2.75, 2.76, 2.92, 2.92, 2.95, 2.95, 2.95, 2.95, 2.96, 2.96]}, "next_atom_beyond_those_A": 3.53, "Voronoi_volume_A3": 16.0, "from_the_nearest_Cu_site_A": 0.09, "Bader_charge_e": 0.26}, "Cu_atom_farthest_off_a_site": {"height_A": 0.02, "neighbours_A": {"Cu": [2.3, 2.31, 2.31, 2.35, 2.35, 2.35, 2.35, 2.54, 2.54, 2.73, 2.78]}, "next_atom_beyond_those_A": 3.71, "Voronoi_volume_A3": 10.3, "from_the_nearest_Cu_site_A": 1.96}, "Bi_to_that_A": 7.52, "host_atoms_well_off_their_sites": 1, "over_the_lowest_form_eV": {"r²SCAN": 0.03}}, {"form": "C", "Bi": {"height_A": 0.0, "neighbours_A": {"Cu": [2.72, 2.72, 2.72, 2.74, 2.75, 2.77, 2.91, 2.91, 2.93, 2.94, 2.94, 2.94, 2.97, 2.98]}, "next_atom_beyond_those_A": 3.6, "Voronoi_volume_A3": 15.9, "from_the_nearest_Cu_site_A": 0.07, "Bader_charge_e": 0.25}, "Cu_atom_farthest_off_a_site": {"height_A": 0.02, "neighbours_A": {"Cu": [2.31, 2.32, 2.33, 2.33, 2.33, 2.33, 2.34, 2.51, 2.62, 2.76, 2.8]}, "next_atom_beyond_those_A": 3.73, "Voronoi_volume_A3": 10.3, "from_the_nearest_Cu_site_A": 1.97}, "Bi_to_that_A": 4.19, "host_atoms_well_off_their_sites": 1, "over_the_lowest_form_eV": {"r²SCAN": 0.09}}, {"form": "D", "Bi": {"height_A": 1.52, "neighbours_A": {"Cu": [2.57, 2.64, 2.65, 2.74, 2.8, 2.82, 2.83, 2.94, 2.97, 2.99, 3.16, 3.24, 3.24]}, "next_atom_beyond_those_A": 3.39, "Voronoi_volume_A3": 16.5, "from_the_nearest_Cu_site_A": 0.9, "Bader_charge_e": 0.2}, "Cu_atom_farthest_off_a_site": {"height_A": 0.08, "neighbours_A": {"Cu": [2.3, 2.31, 2.32, 2.35, 2.35, 2.37, 2.39, 2.49, 2.53, 2.63, 2.92]}, "next_atom_beyond_those_A": 3.46, "Voronoi_volume_A3": 10.3, "from_the_nearest_Cu_site_A": 1.95}, "Bi_to_that_A": 4.43, "host_atoms_well_off_their_sites": 2, "over_the_lowest_form_eV": {"r²SCAN": 0.79}}, {"form": "E", "Bi": {"height_A": 1.9, "neighbours_A": {"Cu": [2.56, 2.56, 2.66, 2.67, 2.7, 2.7, 2.76, 2.81, 2.83, 2.84, 2.93, 2.99]}, "next_atom_beyond_those_A": 3.52, "Voronoi_volume_A3": 14.7, "from_the_nearest_Cu_site_A": 0.23, "Bader_charge_e": 0.13}, "Cu_atom_farthest_off_a_site": {"height_A": 0.15, "neighbours_A": {"Cu": [2.3, 2.3, 2.32, 2.33, 2.37, 2.37, 2.37, 2.46, 2.55, 2.6, 2.96]}, "next_atom_beyond_those_A": 3.71, "Voronoi_volume_A3": 10.3, "from_the_nearest_Cu_site_A": 1.93}, "Bi_to_that_A": 4.21, "host_atoms_well_off_their_sites": 1, "over_the_lowest_form_eV": {"r²SCAN": 1.0}}, {"form": "F", "Bi": {"height_A": 1.01, "neighbours_A": {"Cu": [2.52, 2.52, 2.59, 2.59, 2.63, 2.65, 2.78, 2.83, 2.84, 3.05]}, "next_atom_beyond_those_A": 3.2, "Voronoi_volume_A3": 14.9, "from_the_nearest_Cu_site_A": 0.55, "Bader_charge_e": 0.17}, "Cu_atom_farthest_off_a_site": {"height_A": 0.0, "neighbours_A": {"Cu": [2.31, 2.32, 2.35, 2.35, 2.35, 2.4, 2.51, 2.62, 2.81, 2.85], "Bi": [2.59]}, "next_atom_beyond_those_A": 3.71, "Voronoi_volume_A3": 10.9, "from_the_nearest_Cu_site_A": 2.01}, "Bi_to_that_A": 2.59, "host_atoms_well_off_their_sites": 1, "over_the_lowest_form_eV": {"r²SCAN": 1.02}}, {"form": "G", "Bi": {"height_A": 0.99, "neighbours_A": {"Cu": [2.59, 2.66, 2.72, 2.73, 2.75, 2.78, 2.82, 2.85, 2.95, 3.0, 3.05, 3.27]}, "next_atom_beyond_those_A": 3.33, "Voronoi_volume_A3": 16.4, "from_the_nearest_Cu_site_A": 1.01, "Bader_charge_e": 0.23}, "Cu_atom_farthest_off_a_site": {"height_A": 0.09, "neighbours_A": {"Cu": [2.29, 2.3, 2.33, 2.35, 2.36, 2.36, 2.37, 2.5, 2.56, 2.67, 2.9]}, "next_atom_beyond_those_A": 3.71, "Voronoi_volume_A3": 10.3, "from_the_nearest_Cu_site_A": 1.95}, "Bi_to_that_A": 5.09, "host_atoms_well_off_their_sites": 2, "over_the_lowest_form_eV": {"r²SCAN": 1.15}}, {"form": "H", "Bi": {"height_A": 0.89, "neighbours_A": {"Cu": [2.55, 2.58, 2.66, 2.72, 2.73, 2.76, 2.78, 2.81, 2.85, 3.1]}, "next_atom_beyond_those_A": 3.26, "Voronoi_volume_A3": 15.8, "from_the_nearest_Cu_site_A": 1.31, "Bader_charge_e": 0.19}, "Cu_atom_farthest_off_a_site": {"height_A": 0.22, "neighbours_A": {"Cu": [2.28, 2.33, 2.35, 2.39, 2.39, 2.46, 2.59, 2.63, 2.81], "Bi": [2.78]}, "next_atom_beyond_those_A": 3.13, "Voronoi_volume_A3": 11.9, "from_the_nearest_Cu_site_A": 1.89}, "Bi_to_that_A": 2.78, "host_atoms_well_off_their_sites": 2, "over_the_lowest_form_eV": {"r²SCAN": 1.32}}, {"form": "I", "Bi": {"height_A": 1.68, "neighbours_A": {"Cu": [2.53, 2.55, 2.65, 2.66, 2.68, 2.69, 2.71, 2.76, 2.94, 2.99]}, "next_atom_beyond_those_A": 3.38, "Voronoi_volume_A3": 15.3, "from_the_nearest_Cu_site_A": 1.3, "Bader_charge_e": 0.18}, "Cu_atom_farthest_off_a_site": {"height_A": 0.38, "neighbours_A": {"Cu": [2.34, 2.37, 2.38, 2.43, 2.47, 2.48, 2.51, 2.56, 2.59], "Bi": [2.69]}, "next_atom_beyond_those_A": 3.34, "Voronoi_volume_A3": 11.9, "from_the_nearest_Cu_site_A": 1.59}, "Bi_to_that_A": 2.69, "host_atoms_well_off_their_sites": 3, "over_the_lowest_form_eV": {"r²SCAN": 1.56}}], "lowest_form_over_the_lowest_state_of_Bi_here_eV": {"r²SCAN": 0.35, "PBEsol": 0.34, "RPBE": 0.32}, "main_hops": [{"hop": 1, "between_forms": ["F", "D"], "atoms_that_move_A": [["Cu", 2.2], ["Cu", 1.95], ["Bi", 1.49]], "Bi_at_the_top": {"height_A": 1.11, "neighbours_A": {"Cu": [2.49, 2.58, 2.6, 2.61, 2.61, 2.77, 2.83, 2.85, 3.06, 3.08, 3.15]}, "next_atom_beyond_those_A": 3.21, "Voronoi_volume_A3": 15.6, "Bader_charge_e": 0.22}, "top_over_its_two_ends_eV": {"r²SCAN": [0.36, 0.59]}, "top_over_the_lowest_form_eV": {"r²SCAN": 1.38}}, {"hop": 2, "between_forms": ["D", "D"], "atoms_that_move_A": [["Cu", 2.09], ["Cu", 2.09], ["Cu", 1.94], ["Cu", 1.94]], "Cu_at_the_top": {"height_A": 0.03, "neighbours_A": {"Cu": [2.35, 2.35, 2.4, 2.47, 2.51, 2.6, 2.61, 2.74, 2.99, 3.02], "Bi": [2.83]}, "next_atom_beyond_those_A": 3.46, "Voronoi_volume_A3": 13.3, "Bader_charge_e": -0.01}, "top_over_its_two_ends_eV": {"r²SCAN": [0.7, 0.7]}, "top_over_the_lowest_form_eV": {"r²SCAN": 1.49}}, {"hop": 3, "between_forms": ["H", "G"], "atoms_that_move_A": [["Cu", 1.84], ["Cu", 1.25]], "Cu_at_the_top": {"height_A": 0.34, "neighbours_A": {"Cu": [2.29, 2.34, 2.34, 2.43, 2.44, 2.46, 2.56]}, "next_atom_beyond_those_A": 2.86, "Voronoi_volume_A3": 12.5, "Bader_charge_e": 0.03}, "top_over_its_two_ends_eV": {"r²SCAN": [0.18, 0.35]}, "top_over_the_lowest_form_eV": {"r²SCAN": 1.5}}, {"hop": 4, "between_forms": ["one that isn't listed", "I"], "atoms_that_move_A": [["Cu", 1.3], ["Bi", 1.09]], "Bi_at_the_top": {"height_A": 1.64, "neighbours_A": {"Cu": [2.52, 2.58, 2.62, 2.62, 2.64, 2.67, 2.75, 2.75, 2.77]}, "next_atom_beyond_those_A": 3.14, "Voronoi_volume_A3": 14.9, "Bader_charge_e": 0.17}, "top_over_the_lowest_form_eV": {"r²SCAN": 1.6}}, {"hop": 5, "between_forms": ["E", "I"], "atoms_that_move_A": [["Cu", 2.16], ["Cu", 2.08], ["Cu", 1.43], ["Bi", 1.23]], "Bi_at_the_top": {"height_A": 1.71, "neighbours_A": {"Cu": [2.51, 2.52, 2.64, 2.67, 2.68, 2.69, 2.69, 2.73, 2.93, 3.0]}, "next_atom_beyond_those_A": 3.37, "Voronoi_volume_A3": 15.1, "Bader_charge_e": 0.16}, "top_over_its_two_ends_eV": {"r²SCAN": [0.66, 0.1]}, "top_over_the_lowest_form_eV": {"r²SCAN": 1.67}}], "lowest_route_along_[001]": {"hops_in_a_repeat": 9, "repeat_A": {"[001]": 3.58, "[1-30]": 0.0}, "highest_hop": 3, "migration_barrier_eV": {"r²SCAN": 1.5, "PBEsol": 1.58, "RPBE": 1.34}}, "lowest_route_along_[1-30]": {"hops_in_a_repeat": 7, "repeat_A": {"[001]": 0.0, "[1-30]": 5.65}, "highest_hop": 5, "migration_barrier_eV": {"r²SCAN": 1.67, "PBEsol": 1.75, "RPBE": 1.49}}}], "result": {"in the perfect crystal": {"carried_in_r²SCAN_by": "Bi in place of Cu, with one Cu vacancy", "activation_energy_eV": {"r²SCAN": 1.46, "PBEsol": 1.56, "RPBE": 1.26}}, "along [001]": {"carried_in_r²SCAN_by": "Bi in place of Cu, with one Cu vacancy", "activation_energy_eV": {"r²SCAN": 1.84, "PBEsol": 1.92, "RPBE": 1.64}}, "along [1-30]": {"carried_in_r²SCAN_by": "Bi as an interstitial, or on a site beside an interstitial Cu atom", "activation_energy_eV": {"r²SCAN": 2.01, "PBEsol": 2.09, "RPBE": 1.8}}, "segregation_energy_eV_negative_if_bound": {"r²SCAN": -1.66, "PBEsol": -1.7, "RPBE": -1.45}, "easiest_top_over_the_lowest_state_in_the_perfect_crystal_eV": {"r²SCAN": 0.17, "PBEsol": 0.21, "RPBE": 0.19}, "easiest_direction_less_the_perfect_crystal_eV": {"r²SCAN": 0.38, "PBEsol": 0.36, "RPBE": 0.38}, "agreement": "The methods agree on the sign. In r²SCAN, PBEsol and RPBE the activation energy is higher along the boundary. They span 0.02 eV, or 5% of the largest.", "with_the_segregation_energy_counted": {"about": "That difference plus the segregation energy is the change in the activation energy of the flux of Bi, while it's dilute and in equilibrium with the perfect crystal. A strongly bound one soon fills its sites, and then gains less.", "easiest_direction_less_the_perfect_crystal_eV": {"r²SCAN": -1.29, "PBEsol": -1.35, "RPBE": -1.08}, "agreement": "The methods agree on the sign. In r²SCAN, PBEsol and RPBE that flux has a lower activation energy along the boundary. They span 0.27 eV, or 20% of the largest."}, "log10_rates": {"about": "The common logarithm of (kT/h) exp(−E/kT), per second, with that activation energy as E. The prefactor is assumed, and entropies and correlation are left out, so it may be off by a few powers of ten.", "at_100_C": {"easiest direction": {"r²SCAN": -12.0, "PBEsol": -13.0, "RPBE": -9.3, "spread": 3.7}, "perfect crystal": {"r²SCAN": -6.8, "PBEsol": -8.2, "RPBE": -4.1, "spread": 4.1}}, "at_400_C": {"easiest direction": {"r²SCAN": -0.6, "PBEsol": -1.2, "RPBE": 0.9, "spread": 2.1}, "perfect crystal": {"r²SCAN": 2.2, "PBEsol": 1.5, "RPBE": 3.7, "spread": 2.2}}}}, "structures": {"of": "Bi in place of Cu, with one Cu vacancy, at the boundary, relaxed in r²SCAN", "cell_A": [[14.3026, 0.0, 0.0], [7.1513, 16.9608, 0.0], [0.0, 0.0, 23.2678]], "boundary_at_z_A": 11.63, "symbols": "Cu Cu Cu Cu Cu Cu Cu Cu Cu Cu Cu Cu Cu Cu Cu Cu Cu Cu Cu Cu Cu Cu Cu Cu Cu Cu Cu Cu Cu Cu Cu Cu Cu Cu Cu Cu Cu Cu Cu Cu Cu Cu Cu Cu Cu Cu Cu Cu Cu Cu Cu Cu Cu Cu Cu Cu Cu Cu Cu Cu Cu Cu Cu Cu Cu Cu Cu Cu Cu Cu Cu Cu Cu Cu Cu Cu Cu Cu Cu Cu Cu Cu Cu Cu Cu Cu Cu Cu Cu Cu Cu Cu Cu Cu Cu Cu Cu Cu Cu Cu Cu Cu Cu Cu Cu Cu Cu Cu Cu Cu Cu Cu Cu Cu Cu Cu Cu Cu Cu Cu Cu Cu Cu Cu Cu Cu Cu Cu Cu Cu Cu Cu Cu Cu Cu Cu Cu Cu Cu Cu Cu Cu Cu Cu Cu Cu Cu Cu Cu Cu Cu Cu Cu Cu Cu Cu Cu Cu Cu Cu Cu Cu Cu Cu Cu Cu Cu Cu Cu Cu Cu Cu Cu Cu Cu Cu Cu Cu Cu Cu Cu Cu Cu Cu Cu Cu Cu Cu Cu Cu Cu Cu Cu Cu Cu Cu Cu Cu Cu Cu Cu Cu Cu Cu Cu Cu Cu Cu Cu Cu Cu Cu Cu Cu Cu Cu Cu Cu Cu Cu Cu Cu Cu Cu Cu Cu Cu Cu Cu Cu Cu Cu Cu Cu Cu Cu Cu Cu Cu Cu Cu Cu Cu Cu Cu Cu Cu Cu Cu Cu Cu Cu Cu Cu Cu Cu Cu Cu Cu Cu Cu Cu Cu Cu Cu Cu Cu Cu Cu Cu Cu Cu Cu Cu Cu Cu Cu Cu Cu Cu Cu Cu Cu Cu Cu Cu Cu Cu Cu Cu Cu Cu Cu Cu Cu Cu Cu Cu Cu Cu Cu Cu Cu Cu Cu Cu Cu Cu Cu Cu Cu Cu Cu Cu Cu Cu Cu Cu Cu Cu Cu Cu Cu Cu Cu Cu Cu Cu Cu Cu Cu Cu Cu Cu Cu Cu Cu Cu Cu Cu Cu Cu Cu Cu Cu Cu Cu Cu Cu Cu Cu Cu Cu Cu Cu Cu Cu Cu Cu Cu Cu Cu Cu Cu Cu Cu Cu Cu Cu Cu Cu Cu Cu Cu Cu Cu Cu Cu Cu Cu Cu Cu Cu Cu Cu Cu Cu Cu Cu Cu Cu Cu Cu Cu Cu Cu Cu Cu Cu Cu Cu Cu Cu Cu Cu Cu Cu Cu Cu Cu Cu Cu Cu Cu Cu Cu Cu Cu Cu Cu Cu Cu Cu Cu Cu Cu Cu Cu Cu Cu Cu Cu Cu Cu Cu Cu Cu Cu Cu Cu Cu Cu Cu Cu Cu Cu Cu Cu Cu Cu Cu Cu Cu Cu Cu Cu Cu Cu Cu Cu Cu Cu Cu Cu Cu Cu Cu Cu Cu Cu Cu Cu Cu Cu Cu Cu Cu Cu Bi", "lowest_form_A": [[2.68, 4.71, 0.0], [0.89, 0.9, 0.0], [0.89, 3.13, 1.15], [2.68, 1.4, 1.56], [2.68, 1.4, 21.7], [0.89, 3.13, 22.12], [6.26, 4.71, 0.0], [4.47, 0.9, 0.0], [4.47, 3.13, 1.15], [6.26, 1.4, 1.56], [6.26, 1.4, 21.7], [4.47, 3.13, 22.12], [6.26, 10.37, 0.0], [4.47, 6.55, 0.0], [4.47, 8.78, 1.15], [6.26, 7.06, 1.56], [6.26, 7.06, 21.7], [4.47, 8.78, 22.12], [9.83, 4.71, 0.0], [8.04, 0.9, 0.0], [8.04, 3.13, 1.15], [9.83, 1.4, 1.56], [9.83, 1.4, 21.7], [8.04, 3.13, 22.12], [9.83, 10.37, 0.0], [8.04, 6.55, 0.0], [8.04, 8.78, 1.15], [9.83, 7.06, 1.56], [9.83, 7.06, 21.7], [8.04, 8.78, 22.12], [9.83, 16.02, 0.0], [8.04, 12.2, 0.0], [8.04, 14.44, 1.15], [9.83, 12.71, 1.56], [9.83, 12.71, 21.7], [8.04, 14.44, 22.12], [13.41, 4.71, 0.0], [11.62, 0.9, 0.0], [11.62, 3.13, 1.15], [13.41, 1.4, 1.56], [13.41, 1.4, 21.7], [11.62, 3.13, 22.12], [13.41, 10.37, 0.0], [11.62, 6.55, 0.0], [11.62, 8.78, 1.15], [13.41, 7.06, 1.56], [13.41, 7.06, 21.7], [11.62, 8.78, 22.12], [13.41, 16.02, 0.0], [11.62, 12.2, 0.0], [11.62, 14.44, 1.15], [13.41, 12.71, 1.56], [13.41, 12.71, 21.7], [11.62, 14.44, 22.12], [16.98, 10.37, 0.0], [15.2, 6.55, 0.0], [15.2, 8.78, 1.15], [16.98, 7.06, 1.56], [16.98, 7.06, 21.7], [15.2, 8.78, 22.12], [16.98, 16.02, 0.0], [15.2, 12.2, 0.0], [15.2, 14.44, 1.15], [16.98, 12.71, 1.56], [16.98, 12.71, 21.7], [15.2, 14.44, 22.12], [20.56, 16.02, 0.0], [18.77, 12.2, 0.0], [18.77, 14.44, 1.15], [20.56, 12.71, 1.56], [20.56, 12.71, 21.7], [18.77, 14.44, 22.12], [0.9, 5.36, 2.1], [2.68, 3.69, 2.71], [0.9, 1.95, 3.3], [2.68, 0.28, 3.84], [0.9, 4.24, 4.41], [2.68, 2.54, 4.99], [0.9, 0.84, 5.55], [2.68, 4.8, 6.12], [0.9, 3.1, 6.69], [2.68, 1.41, 7.27], [0.88, 5.37, 7.79], [2.68, 3.67, 8.41], [0.93, 1.98, 9.01], [2.68, 0.32, 9.57], [0.91, 4.34, 10.11], [0.64, 0.76, 11.63], [2.68, 5.33, 11.63], [0.93, 1.98, 14.26], [0.91, 4.33, 13.16], [2.68, 0.31, 13.7], [2.68, 3.67, 14.86], [0.88, 5.37, 15.48], [2.68, 1.41, 15.99], [0.9, 3.1, 16.57], [2.68, 4.8, 17.15], [0.9, 0.84, 17.71], [2.68, 2.54, 18.28], [0.9, 4.24, 18.86], [2.68, 0.28, 19.43], [0.9, 1.95, 19.97], [2.68, 3.69, 20.56], [0.9, 5.36, 21.16], [4.47, 5.36, 2.1], [6.25, 3.69, 2.71], [4.47, 1.95, 3.3], [6.25, 0.28, 3.83], [4.46, 4.23, 4.41], [6.24, 2.54, 4.99], [4.46, 0.84, 5.55], [6.26, 4.8, 6.09], [4.46, 3.1, 6.7], [6.24, 1.42, 7.27], [4.48, 5.37, 7.79], [6.24, 3.71, 8.36], [4.43, 1.98, 9.01], [6.28, 0.29, 9.56], [4.44, 4.33, 10.11], [6.27, 2.54, 10.48], [4.72, 0.76, 11.63], [6.29, 4.77, 11.63], [6.27, 2.55, 12.78], [4.44, 4.33, 13.16], [6.28, 0.29, 13.71], [4.43, 1.98, 14.26], [6.24, 3.71, 14.91], [4.48, 5.37, 15.47], [6.24, 1.42, 15.99], [4.46, 3.1, 16.57], [6.26, 4.8, 17.18], [4.46, 0.84, 17.71], [6.24, 2.54, 18.28], [4.46, 4.23, 18.86], [6.25, 0.28, 19.43], [4.47, 1.95, 19.97], [6.25, 3.69, 20.56], [4.47, 5.36, 21.16], [4.47, 11.01, 2.1], [6.26, 9.35, 2.7], [4.47, 7.61, 3.29], [6.26, 5.93, 3.83], [4.47, 9.9, 4.38], [6.26, 8.2, 4.96], [4.47, 6.49, 5.53], [6.26, 10.47, 6.08], [4.47, 8.76, 6.65], [6.26, 7.06, 7.23], [4.46, 11.01, 7.8], [6.27, 9.35, 8.32], [4.5, 7.62, 8.92], [6.28, 5.97, 9.54], [4.47, 9.88, 10.08], [6.31, 8.22, 10.48], [4.66, 6.72, 11.63], [6.26, 10.44, 11.63], [6.31, 8.22, 12.79], [4.47, 9.88, 13.19], [6.28, 5.97, 13.73], [4.5, 7.62, 14.35], [6.27, 9.35, 14.94], [4.46, 11.01, 15.47], [6.26, 7.06, 16.04], [4.47, 8.76, 16.62], [6.26, 10.47, 17.18], [4.47, 6.49, 17.74], [6.26, 8.2, 18.3], [4.47, 9.9, 18.88], [6.26, 5.93, 19.44], [4.47, 7.61, 19.98], [6.26, 9.35, 20.57], [4.47, 11.01, 21.17], [8.04, 5.36, 2.1], [9.83, 3.69, 2.71], [8.04, 1.96, 3.3], [9.83, 0.28, 3.83], [8.04, 4.24, 4.39], [9.83, 2.54, 4.98], [8.03, 0.85, 5.55], [9.83, 4.8, 6.09], [8.03, 3.11, 6.67], [9.83, 1.41, 7.24], [8.04, 5.37, 7.8], [9.83, 3.7, 8.34], [8.05, 1.96, 8.92], [9.83, 0.3, 9.53], [8.06, 4.26, 10.06], [9.83, 2.52, 10.49], [8.04, 0.94, 11.64], [9.83, 4.76, 11.63], [9.83, 2.52, 12.78], [8.06, 4.25, 13.21], [9.83, 0.3, 13.74], [8.05, 1.96, 14.34], [9.83, 3.7, 14.93], [8.04, 5.37, 15.47], [9.83, 1.41, 16.03], [8.03, 3.11, 16.6], [9.83, 4.8, 17.18], [8.03, 0.85, 17.72], [9.83, 2.54, 18.29], [8.04, 4.24, 18.87], [9.83, 0.28, 19.44], [8.04, 1.96, 19.97], [9.83, 3.69, 20.56], [8.04, 5.36, 21.17], [8.04, 11.01, 2.1], [9.83, 9.35, 2.7], [8.04, 7.61, 3.29], [9.83, 5.93, 3.82], [8.04, 9.9, 4.38], [9.83, 8.2, 4.96], [8.04, 6.49, 5.53], [9.83, 10.47, 6.08], [8.05, 8.77, 6.64], [9.83, 7.06, 7.22], [8.05, 11.03, 7.79], [9.83, 9.36, 8.33], [8.06, 7.62, 8.9], [9.83, 5.96, 9.53], [8.06, 9.93, 10.06], [9.83, 8.2, 10.48], [8.06, 6.61, 11.63], [9.83, 10.43, 11.63], [9.83, 8.2, 12.78], [8.06, 9.93, 13.21], [9.83, 5.96, 13.74], [8.06, 7.62, 14.36], [9.83, 9.36, 14.94], [8.05, 11.03, 15.48], [9.83, 7.06, 16.05], [8.05, 8.77, 16.62], [9.83, 10.47, 17.19], [8.04, 6.49, 17.74], [9.83, 8.2, 18.31], [8.04, 9.9, 18.88], [9.83, 5.93, 19.44], [8.04, 7.61, 19.98], [9.83, 9.35, 20.57], [8.04, 11.01, 21.17], [8.05, 16.66, 2.1], [9.83, 15.01, 2.71], [8.04, 13.27, 3.29], [9.83, 11.59, 3.82], [8.05, 15.55, 4.4], [9.83, 13.86, 4.97], [8.04, 12.16, 5.54], [9.83, 16.12, 6.11], [8.04, 14.43, 6.67], [9.83, 12.73, 7.24], [8.04, 16.69, 7.84], [9.83, 15.02, 8.37], [8.04, 13.26, 8.93], [9.83, 11.61, 9.52], [8.02, 15.54, 10.1], [9.83, 13.82, 10.49], [8.05, 12.26, 11.63], [9.83, 16.04, 11.63], [9.83, 13.82, 12.78], [8.02, 15.54, 13.17], [9.83, 11.61, 13.75], [8.04, 13.26, 14.34], [9.83, 15.02, 14.9], [8.04, 16.69, 15.42], [9.83, 12.73, 16.02], [8.04, 14.43, 16.6], [9.83, 16.12, 17.16], [8.04, 12.16, 17.73], [9.83, 13.86, 18.29], [8.05, 15.55, 18.87], [9.83, 11.59, 19.44], [8.04, 13.27, 19.98], [9.83, 15.01, 20.56], [8.05, 16.66, 21.17], [11.62, 5.36, 2.1], [13.41, 3.69, 2.71], [11.62, 1.96, 3.29], [13.41, 0.28, 3.83], [11.62, 4.24, 4.39], [13.42, 2.54, 4.99], [11.63, 0.85, 5.54], [13.41, 4.8, 6.09], [11.63, 3.11, 6.67], [13.42, 1.42, 7.27], [11.62, 5.37, 7.8], [13.42, 3.71, 8.36], [11.62, 1.96, 8.93], [13.38, 0.29, 9.56], [11.6, 4.25, 10.06], [13.39, 2.54, 10.48], [11.62, 0.94, 11.63], [13.36, 4.76, 11.63], [13.39, 2.54, 12.78], [11.6, 4.26, 13.21], [13.38, 0.29, 13.71], [11.62, 1.96, 14.34], [13.42, 3.71, 14.91], [11.62, 5.37, 15.47], [13.42, 1.42, 16.0], [11.63, 3.11, 16.6], [13.41, 4.8, 17.18], [11.63, 0.85, 17.72], [13.42, 2.54, 18.28], [11.62, 4.24, 18.88], [13.41, 0.28, 19.43], [11.62, 1.96, 19.97], [13.41, 3.69, 20.56], [11.62, 5.36, 21.17], [11.62, 11.01, 2.1], [13.41, 9.35, 2.7], [11.62, 7.61, 3.29], [13.41, 5.93, 3.83], [11.62, 9.9, 4.38], [13.41, 8.2, 4.96], [11.62, 6.49, 5.53], [13.41, 10.47, 6.08], [11.62, 8.77, 6.64], [13.4, 7.06, 7.23], [11.62, 11.03, 7.79], [13.4, 9.35, 8.32], [11.6, 7.62, 8.9], [13.38, 5.97, 9.54], [11.6, 9.93, 10.06], [13.35, 8.22, 10.48], [11.6, 6.61, 11.64], [13.4, 10.44, 11.63], [13.35, 8.22, 12.79], [11.6, 9.93, 13.21], [13.38, 5.97, 13.73], [11.6, 7.62, 14.36], [13.4, 9.35, 14.94], [11.62, 11.03, 15.48], [13.4, 7.06, 16.04], [11.62, 8.77, 16.62], [13.41, 10.47, 17.18], [11.62, 6.49, 17.74], [13.41, 8.2, 18.3], [11.62, 9.9, 18.88], [13.41, 5.93, 19.44], [11.62, 7.61, 19.98], [13.41, 9.35, 20.57], [11.62, 11.01, 21.17], [11.62, 16.67, 2.1], [13.41, 15.01, 2.71], [11.62, 13.27, 3.29], [13.41, 11.59, 3.83], [11.62, 15.55, 4.4], [13.4, 13.86, 4.97], [11.62, 12.16, 5.54], [13.4, 16.12, 6.1], [11.62, 14.43, 6.67], [13.41, 12.72, 7.24], [11.62, 16.69, 7.84], [13.41, 15.0, 8.35], [11.63, 13.26, 8.93], [13.42, 11.58, 9.51], [11.64, 15.54, 10.1], [13.44, 13.78, 10.48], [11.61, 12.26, 11.63], [13.51, 15.95, 11.63], [13.44, 13.78, 12.78], [11.64, 15.54, 13.17], [13.42, 11.58, 13.76], [11.63, 13.26, 14.34], [13.41, 15.0, 14.92], [11.62, 16.69, 15.42], [13.41, 12.72, 16.03], [11.62, 14.43, 16.6], [13.4, 16.12, 17.16], [11.62, 12.16, 17.73], [13.4, 13.86, 18.29], [11.62, 15.55, 18.87], [13.41, 11.59, 19.44], [11.62, 13.27, 19.98], [13.41, 15.01, 20.56], [11.62, 16.66, 21.17], [15.2, 11.01, 2.1], [16.98, 9.36, 2.7], [15.2, 7.61, 3.29], [16.98, 5.93, 3.84], [15.2, 9.9, 4.39], [16.98, 8.2, 4.95], [15.19, 6.49, 5.53], [16.98, 10.45, 6.09], [15.19, 8.76, 6.65], [16.98, 7.09, 7.2], [15.2, 11.01, 7.8], [16.98, 9.33, 8.35], [15.17, 7.62, 8.92], [16.98, 5.96, 9.37], [15.19, 9.87, 10.08], [16.98, 8.1, 10.49], [15.0, 6.71, 11.63], [16.98, 10.34, 11.63], [16.98, 8.1, 12.78], [15.19, 9.88, 13.19], [16.98, 5.96, 13.89], [15.17, 7.62, 14.35], [16.98, 9.33, 14.91], [15.2, 11.01, 15.47], [16.98, 7.09, 16.07], [15.19, 8.76, 16.62], [16.98, 10.45, 17.18], [15.19, 6.49, 17.74], [16.98, 8.2, 18.32], [15.2, 9.9, 18.88], [16.98, 5.93, 19.43], [15.2, 7.61, 19.98], [16.98, 9.36, 20.57], [15.2, 11.01, 21.17], [15.2, 16.67, 2.1], [16.98, 15.01, 2.71], [15.2, 13.27, 3.29], [16.98, 11.59, 3.83], [15.19, 15.56, 4.39], [16.98, 13.86, 4.97], [15.2, 12.15, 5.54], [16.98, 16.12, 6.09], [15.19, 14.42, 6.65], [16.98, 12.71, 7.23], [15.19, 16.69, 7.8], [16.98, 14.99, 8.32], [15.21, 13.24, 8.91], [16.98, 11.58, 9.54], [15.23, 15.53, 10.02], [16.98, 13.81, 10.48], [15.23, 12.21, 11.64], [16.98, 16.06, 11.63], [16.98, 13.81, 12.78], [15.23, 15.53, 13.24], [16.98, 11.58, 13.72], [15.21, 13.24, 14.36], [16.98, 14.99, 14.95], [15.19, 16.69, 15.47], [16.98, 12.71, 16.04], [15.19, 14.42, 16.61], [16.98, 16.12, 17.18], [15.2, 12.15, 17.73], [16.98, 13.86, 18.3], [15.19, 15.56, 18.87], [16.98, 11.59, 19.44], [15.2, 13.27, 19.98], [16.98, 15.01, 20.56], [15.2, 16.67, 21.17], [18.77, 16.67, 2.1], [20.56, 15.01, 2.7], [18.77, 13.27, 3.29], [20.56, 11.59, 3.83], [18.78, 15.56, 4.39], [20.56, 13.86, 4.97], [18.77, 12.15, 5.54], [20.57, 16.12, 6.1], [18.77, 14.42, 6.66], [20.56, 12.72, 7.24], [18.77, 16.69, 7.8], [20.55, 15.0, 8.35], [18.76, 13.24, 8.91], [20.55, 11.58, 9.51], [18.74, 15.53, 10.03], [20.53, 13.78, 10.48], [18.73, 12.21, 11.63], [20.45, 15.95, 11.63], [20.53, 13.78, 12.79], [18.74, 15.53, 13.24], [20.55, 11.58, 13.76], [18.76, 13.24, 14.36], [20.55, 15.0, 14.92], [18.77, 16.69, 15.47], [20.56, 12.72, 16.03], [18.77, 14.42, 16.61], [20.57, 16.12, 17.16], [18.77, 12.15, 17.73], [20.56, 13.86, 18.29], [18.78, 15.56, 18.87], [20.56, 11.59, 19.44], [18.77, 13.27, 19.98], [20.56, 15.01, 20.56], [18.77, 16.67, 21.17], [2.68, 2.56, 11.64]], "top_of_the_easiest_route_A": [[2.68, 4.71, 0.0], [0.89, 0.9, 0.0], [0.89, 3.13, 1.15], [2.68, 1.4, 1.56], [2.68, 1.4, 21.7], [0.89, 3.13, 22.12], [6.26, 4.71, 0.0], [4.47, 0.9, 0.0], [4.47, 3.13, 1.15], [6.26, 1.4, 1.56], [6.26, 1.4, 21.7], [4.47, 3.13, 22.12], [6.26, 10.37, 0.0], [4.47, 6.55, 0.0], [4.47, 8.78, 1.15], [6.26, 7.06, 1.56], [6.26, 7.06, 21.7], [4.47, 8.78, 22.12], [9.83, 4.71, 0.0], [8.04, 0.9, 0.0], [8.04, 3.13, 1.15], [9.83, 1.4, 1.56], [9.83, 1.4, 21.7], [8.04, 3.13, 22.12], [9.83, 10.37, 0.0], [8.04, 6.55, 0.0], [8.04, 8.78, 1.15], [9.83, 7.06, 1.56], [9.83, 7.06, 21.7], [8.04, 8.78, 22.12], [9.83, 16.02, 0.0], [8.04, 12.2, 0.0], [8.04, 14.44, 1.15], [9.83, 12.71, 1.56], [9.83, 12.71, 21.7], [8.04, 14.44, 22.12], [13.41, 4.71, 0.0], [11.62, 0.9, 0.0], [11.62, 3.13, 1.15], [13.41, 1.4, 1.56], [13.41, 1.4, 21.7], [11.62, 3.13, 22.12], [13.41, 10.37, 0.0], [11.62, 6.55, 0.0], [11.62, 8.78, 1.15], [13.41, 7.06, 1.56], [13.41, 7.06, 21.7], [11.62, 8.78, 22.12], [13.41, 16.02, 0.0], [11.62, 12.2, 0.0], [11.62, 14.44, 1.15], [13.41, 12.71, 1.56], [13.41, 12.71, 21.7], [11.62, 14.44, 22.12], [16.98, 10.37, 0.0], [15.2, 6.55, 0.0], [15.2, 8.78, 1.15], [16.98, 7.06, 1.56], [16.98, 7.06, 21.7], [15.2, 8.78, 22.12], [16.98, 16.02, 0.0], [15.2, 12.2, 0.0], [15.2, 14.44, 1.15], [16.98, 12.71, 1.56], [16.98, 12.71, 21.7], [15.2, 14.44, 22.12], [20.56, 16.02, 0.0], [18.77, 12.2, 0.0], [18.77, 14.44, 1.15], [20.56, 12.71, 1.56], [20.56, 12.71, 21.7], [18.77, 14.44, 22.12], [0.89, 5.36, 2.09], [2.68, 3.7, 2.7], [0.88, 1.95, 3.29], [2.68, 0.27, 3.83], [0.88, 4.24, 4.37], [2.67, 2.54, 4.94], [0.87, 0.83, 5.52], [2.68, 4.82, 6.04], [0.86, 3.11, 6.6], [2.67, 1.39, 7.17], [0.87, 5.38, 7.76], [2.66, 3.72, 8.22], [0.83, 1.94, 8.81], [2.67, 0.15, 9.38], [0.86, 4.38, 10.03], [0.76, 0.85, 11.86], [2.72, 4.94, 11.66], [2.69, 2.6, 13.02], [0.89, 4.31, 13.23], [2.69, 0.3, 13.75], [0.85, 1.97, 14.39], [2.7, 3.76, 15.02], [0.88, 5.39, 15.5], [2.71, 1.43, 15.99], [0.89, 3.12, 16.63], [2.68, 4.83, 17.22], [0.9, 0.85, 17.72], [2.69, 2.54, 18.28], [0.89, 4.24, 18.89], [2.69, 0.28, 19.43], [0.9, 1.96, 19.97], [2.68, 3.7, 20.56], [0.89, 5.36, 21.17], [4.47, 5.36, 2.09], [6.26, 3.7, 2.7], [4.47, 1.95, 3.29], [6.26, 0.27, 3.82], [4.48, 4.24, 4.36], [6.27, 2.53, 4.95], [4.48, 0.82, 5.52], [6.27, 4.8, 6.07], [4.48, 3.11, 6.59], [6.3, 1.37, 7.2], [4.47, 5.34, 7.77], [6.27, 3.65, 8.29], [4.55, 1.91, 8.76], [6.24, 0.36, 9.61], [5.33, 3.47, 10.5], [4.62, 0.84, 11.86], [6.3, 5.21, 11.75], [6.37, 2.61, 12.53], [4.54, 4.3, 13.19], [6.32, 0.34, 13.69], [4.59, 1.98, 14.31], [6.29, 3.69, 14.9], [4.49, 5.39, 15.51], [6.29, 1.41, 16.04], [4.5, 3.11, 16.61], [6.28, 4.81, 17.18], [4.48, 0.85, 17.72], [6.27, 2.54, 18.3], [4.48, 4.24, 18.88], [6.26, 0.28, 19.44], [4.47, 1.96, 19.97], [6.26, 3.7, 20.56], [4.47, 5.36, 21.17], [4.47, 11.01, 2.1], [6.26, 9.35, 2.7], [4.47, 7.61, 3.28], [6.26, 5.93, 3.82], [4.47, 9.88, 4.39], [6.26, 8.19, 4.97], [4.48, 6.49, 5.52], [6.25, 10.45, 6.1], [4.47, 8.75, 6.66], [6.25, 7.05, 7.24], [4.46, 11.0, 7.81], [6.25, 9.33, 8.36], [4.46, 7.59, 8.92], [6.18, 5.86, 9.48], [4.47, 9.86, 10.08], [6.26, 8.1, 10.5], [4.41, 6.78, 11.71], [6.26, 10.36, 11.64], [6.3, 8.14, 12.8], [4.47, 9.88, 13.19], [6.28, 5.99, 13.92], [4.47, 7.63, 14.37], [6.27, 9.35, 14.93], [4.47, 11.02, 15.46], [6.27, 7.1, 16.1], [4.47, 8.77, 16.63], [6.26, 10.47, 17.18], [4.48, 6.51, 17.76], [6.26, 8.22, 18.33], [4.47, 9.9, 18.89], [6.27, 5.94, 19.44], [4.47, 7.62, 19.99], [6.26, 9.36, 20.58], [4.47, 11.02, 21.17], [8.05, 5.36, 2.09], [9.83, 3.7, 2.7], [8.05, 1.95, 3.28], [9.83, 0.27, 3.82], [8.05, 4.24, 4.38], [9.83, 2.53, 4.97], [8.06, 0.82, 5.52], [9.81, 4.8, 6.1], [8.05, 3.09, 6.65], [9.81, 1.41, 7.26], [8.03, 5.34, 7.83], [9.79, 3.69, 8.38], [7.97, 1.96, 8.99], [9.82, 0.3, 9.54], [7.9, 4.17, 10.19], [9.81, 2.51, 10.49], [8.09, 0.88, 11.64], [9.82, 4.74, 11.62], [9.82, 2.53, 12.78], [8.05, 4.31, 13.2], [9.84, 0.3, 13.73], [8.03, 1.98, 14.3], [9.83, 3.71, 14.93], [8.08, 5.39, 15.5], [9.82, 1.42, 16.02], [8.05, 3.11, 16.61], [9.84, 4.81, 17.19], [8.05, 0.84, 17.74], [9.83, 2.54, 18.3], [8.05, 4.24, 18.88], [9.84, 0.28, 19.44], [8.05, 1.96, 19.98], [9.83, 3.7, 20.57], [8.05, 5.36, 21.17], [8.04, 11.01, 2.1], [9.83, 9.35, 2.7], [8.04, 7.61, 3.29], [9.82, 5.93, 3.83], [8.04, 9.89, 4.39], [9.82, 8.19, 4.97], [8.04, 6.49, 5.54], [9.82, 10.45, 6.09], [8.04, 8.75, 6.67], [9.81, 7.05, 7.25], [8.03, 11.01, 7.8], [9.82, 9.35, 8.34], [8.04, 7.58, 8.94], [9.8, 5.93, 9.55], [8.04, 9.88, 10.07], [9.86, 8.2, 10.48], [8.21, 6.7, 11.65], [9.84, 10.43, 11.63], [9.88, 8.22, 12.79], [8.06, 9.91, 13.2], [9.85, 5.97, 13.73], [8.09, 7.64, 14.37], [9.85, 9.37, 14.94], [8.05, 11.03, 15.47], [9.85, 7.08, 16.05], [8.06, 8.78, 16.63], [9.84, 10.48, 17.19], [8.06, 6.51, 17.75], [9.84, 8.21, 18.31], [8.05, 9.91, 18.89], [9.84, 5.94, 19.45], [8.05, 7.62, 19.99], [9.84, 9.36, 20.57], [8.05, 11.02, 21.17], [8.04, 16.66, 2.1], [9.83, 15.0, 2.71], [8.04, 13.26, 3.29], [9.83, 11.58, 3.83], [8.04, 15.54, 4.39], [9.83, 13.84, 4.97], [8.03, 12.13, 5.54], [9.83, 16.09, 6.08], [8.02, 14.39, 6.65], [9.83, 12.69, 7.23], [8.01, 16.64, 7.76], [9.83, 14.94, 8.31], [8.03, 13.24, 8.93], [9.82, 11.6, 9.52], [8.02, 15.53, 10.07], [9.83, 13.83, 10.48], [8.03, 12.24, 11.63], [9.83, 16.08, 11.61], [9.83, 13.84, 12.77], [8.04, 15.55, 13.19], [9.84, 11.62, 13.74], [8.04, 13.27, 14.34], [9.84, 15.01, 14.92], [8.04, 16.68, 15.46], [9.84, 12.73, 16.02], [8.05, 14.42, 16.6], [9.84, 16.13, 17.16], [8.05, 12.16, 17.73], [9.84, 13.86, 18.29], [8.05, 15.56, 18.87], [9.84, 11.6, 19.44], [8.05, 13.27, 19.98], [9.83, 15.01, 20.56], [8.05, 16.67, 21.16], [11.61, 5.36, 2.1], [13.4, 3.7, 2.7], [11.61, 1.95, 3.28], [13.39, 0.27, 3.82], [11.6, 4.24, 4.39], [13.38, 2.54, 4.95], [11.6, 0.84, 5.54], [13.38, 4.81, 6.08], [11.59, 3.1, 6.67], [13.37, 1.4, 7.21], [11.58, 5.36, 7.81], [13.39, 3.7, 8.33], [11.62, 1.95, 8.94], [13.4, 0.29, 9.54], [11.61, 4.23, 10.07], [13.43, 2.53, 10.48], [11.63, 0.95, 11.63], [13.39, 4.77, 11.64], [13.39, 2.55, 12.79], [11.61, 4.26, 13.2], [13.38, 0.3, 13.74], [11.61, 1.97, 14.35], [13.4, 3.72, 14.94], [11.61, 5.38, 15.47], [13.39, 1.41, 16.04], [11.61, 3.12, 16.62], [13.4, 4.82, 17.19], [11.61, 0.84, 17.73], [13.4, 2.54, 18.3], [11.62, 4.24, 18.89], [13.41, 0.28, 19.43], [11.62, 1.96, 19.98], [13.41, 3.7, 20.57], [11.62, 5.36, 21.17], [11.62, 11.01, 2.1], [13.41, 9.35, 2.7], [11.61, 7.61, 3.29], [13.39, 5.93, 3.82], [11.62, 9.89, 4.39], [13.4, 8.19, 4.97], [11.6, 6.49, 5.54], [13.41, 10.45, 6.09], [11.61, 8.76, 6.65], [13.39, 7.05, 7.23], [11.62, 11.02, 7.8], [13.4, 9.33, 8.33], [11.6, 7.61, 8.91], [13.35, 5.96, 9.52], [11.62, 9.92, 10.06], [13.38, 8.18, 10.49], [11.6, 6.59, 11.64], [13.41, 10.42, 11.63], [13.39, 8.19, 12.78], [11.63, 9.94, 13.21], [13.39, 5.96, 13.74], [11.62, 7.63, 14.36], [13.41, 9.36, 14.94], [11.63, 11.04, 15.47], [13.4, 7.07, 16.05], [11.62, 8.78, 16.63], [13.41, 10.48, 17.18], [11.62, 6.5, 17.74], [13.41, 8.2, 18.31], [11.62, 9.91, 18.89], [13.41, 5.94, 19.45], [11.62, 7.62, 19.98], [13.41, 9.36, 20.57], [11.62, 11.02, 21.17], [11.62, 16.66, 2.1], [13.41, 15.0, 2.7], [11.62, 13.26, 3.29], [13.41, 11.58, 3.82], [11.62, 15.54, 4.39], [13.41, 13.83, 4.96], [11.62, 12.13, 5.53], [13.43, 16.09, 6.07], [11.63, 14.39, 6.65], [13.41, 12.71, 7.24], [11.65, 16.63, 7.76], [13.42, 15.0, 8.35], [11.63, 13.25, 8.93], [13.42, 11.58, 9.52], [11.64, 15.54, 10.07], [13.42, 13.8, 10.48], [11.62, 12.26, 11.63], [13.45, 16.0, 11.64], [13.42, 13.81, 12.78], [11.63, 15.56, 13.19], [13.42, 11.6, 13.75], [11.63, 13.27, 14.33], [13.42, 15.02, 14.91], [11.65, 16.7, 15.44], [13.41, 12.73, 16.03], [11.63, 14.43, 16.6], [13.42, 16.12, 17.17], [11.62, 12.16, 17.73], [13.41, 13.86, 18.3], [11.62, 15.55, 18.87], [13.41, 11.6, 19.44], [11.62, 13.27, 19.98], [13.41, 15.01, 20.56], [11.62, 16.67, 21.17], [15.2, 11.01, 2.1], [16.98, 9.34, 2.71], [15.19, 7.61, 3.28], [16.98, 5.94, 3.81], [15.2, 9.88, 4.39], [16.98, 8.18, 4.97], [15.18, 6.49, 5.52], [16.98, 10.45, 6.09], [15.19, 8.74, 6.66], [16.99, 7.05, 7.22], [15.2, 11.01, 7.8], [16.98, 9.33, 8.35], [15.18, 7.58, 8.93], [17.02, 5.94, 9.47], [15.19, 9.88, 10.07], [16.96, 8.14, 10.49], [15.14, 6.62, 11.64], [16.97, 10.38, 11.64], [16.94, 8.18, 12.8], [15.18, 9.91, 13.21], [17.0, 5.96, 13.8], [15.18, 7.61, 14.36], [16.98, 9.35, 14.94], [15.2, 11.03, 15.47], [16.98, 7.08, 16.06], [15.19, 8.77, 16.62], [16.98, 10.47, 17.18], [15.19, 6.5, 17.75], [16.98, 8.2, 18.31], [15.2, 9.9, 18.89], [16.99, 5.94, 19.46], [15.19, 7.61, 19.99], [16.98, 9.36, 20.57], [15.2, 11.01, 21.17], [15.2, 16.66, 2.1], [16.98, 15.0, 2.7], [15.2, 13.25, 3.29], [16.98, 11.58, 3.83], [15.2, 15.53, 4.38], [16.98, 13.84, 4.97], [15.2, 12.14, 5.54], [16.97, 16.11, 6.1], [15.2, 14.41, 6.66], [16.98, 12.7, 7.24], [15.18, 16.68, 7.82], [16.97, 15.0, 8.34], [15.2, 13.25, 8.92], [16.98, 11.58, 9.54], [15.2, 15.55, 10.07], [16.98, 13.81, 10.49], [15.21, 12.23, 11.64], [17.02, 16.04, 11.63], [17.0, 13.81, 12.78], [15.22, 15.54, 13.2], [16.99, 11.59, 13.74], [15.21, 13.26, 14.35], [16.99, 15.0, 14.93], [15.21, 16.69, 15.45], [16.99, 12.71, 16.03], [15.2, 14.42, 16.61], [16.98, 16.12, 17.18], [15.2, 12.16, 17.73], [16.99, 13.85, 18.3], [15.2, 15.55, 18.88], [16.99, 11.59, 19.44], [15.2, 13.27, 19.98], [16.99, 15.0, 20.56], [15.2, 16.66, 21.17], [18.77, 16.66, 2.1], [20.56, 15.0, 2.7], [18.77, 13.25, 3.29], [20.55, 11.58, 3.83], [18.76, 15.54, 4.39], [20.55, 13.84, 4.97], [18.76, 12.14, 5.54], [20.53, 16.1, 6.08], [18.76, 14.4, 6.66], [20.54, 12.7, 7.24], [18.76, 16.68, 7.8], [20.54, 14.98, 8.34], [18.76, 13.24, 8.92], [20.54, 11.58, 9.54], [18.76, 15.54, 10.04], [20.54, 13.8, 10.48], [18.77, 12.21, 11.64], [20.52, 16.02, 11.63], [20.55, 13.81, 12.78], [18.76, 15.54, 13.23], [20.56, 11.59, 13.73], [18.77, 13.25, 14.35], [20.56, 15.0, 14.93], [18.76, 16.68, 15.47], [20.56, 12.72, 16.02], [18.77, 14.42, 16.61], [20.56, 16.12, 17.17], [18.78, 12.15, 17.73], [20.56, 13.85, 18.29], [18.77, 15.55, 18.88], [20.56, 11.59, 19.44], [18.77, 13.27, 19.98], [20.56, 15.0, 20.56], [18.78, 16.66, 21.17], [2.75, 2.49, 10.56]]}, "notes_on_the_results": {"doubts": ["This cell has three times the area of our usual one for this boundary, in which a defect can join its own image, so other movers' values in that one aren't strictly comparable."]}, "run_times": ["search for forms and paths on the learned potential PET-MAD, 8 runs (107 to 480 atoms): 3 to 3,515 s each on 8 vCPUs (AMD EPYC, Intel Xeon).", "search for forms and paths on the learned potential PET-MAD, 2 runs (479 to 481 atoms): 5,799 to 5,911 s each on 60 vCPUs (AMD EPYC, Intel Xeon).", "r²SCAN relaxations of forms, paths and saddles in the DFT code, 58 runs (479 to 481 atoms): 145 to 7,991 s each on 60 vCPUs (AMD EPYC, Intel Xeon).", "search for forms and paths on the learned potential PET-MAD, 10 runs (479 to 481 atoms): 3 to 335 s each on 32 vCPUs (AMD EPYC, Intel Xeon).", "r²SCAN single point, with a search for lower electronic states, in the DFT code, 24 runs (479 to 481 atoms): 128 to 191 s each on one H100.", "PBEsol stresses of the perfect crystal, for its lattice, in the DFT code (1 atoms): 4 s on 16 vCPUs (AMD EPYC).", "PBEsol single point, with a search for lower electronic states, in the DFT code, 11 runs (479 to 481 atoms): 69 to 90 s each on one H100.", "RPBE stresses of the perfect crystal, for its lattice, in the DFT code (1 atoms): 5 s on 16 vCPUs (AMD EPYC).", "RPBE single point, with a search for lower electronic states, in the DFT code, 11 runs (479 to 481 atoms): 74 to 103 s each on one H100.", "r²SCAN relaxations of forms, paths and saddles in the DFT code, 5 runs (107 to 108 atoms): 104 to 259 s each on 8 vCPUs (AMD EPYC).", "r²SCAN single point, with a search for lower electronic states, in the DFT code, 6 runs (107 to 108 atoms): 341 to 371 s each on 16 vCPUs (AMD EPYC).", "PBEsol single point, with a search for lower electronic states, in the DFT code, 4 runs (107 to 108 atoms): 309 to 515 s each on 8 vCPUs (AMD EPYC).", "RPBE single point, with a search for lower electronic states, in the DFT code, 4 runs (107 to 108 atoms): 333 to 407 s each on 8 vCPUs (AMD EPYC)."]}